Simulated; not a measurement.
{"material": "amorphous Si₄₄Al₃₀Y₂₆ oxynitride with 23% N", "family": "silicate, aluminate and oxynitride glasses", "design": {"Al": 30, "Mg": 0, "Sr": 0, "La": 0, "Y": 26, "Sc": 0, "Ta": 0, "Ti": 0, "nitrogen": 23}, "nominal_atomic_percent": {"Si": 17.3, "Al": 11.8, "Y": 10.23, "O": 46.72, "N": 13.95}, "method": "One small cell of this glass, which a learned potential quenched from the melt. r²SCAN in the DFT code relaxed the atoms without spin, in a cell whose volume the potential had set, and HSE06 was run on the result. A gap lies between a cell's highest filled and lowest empty levels at Γ, so tail and defect states count. The formation energy is from the elements' crystals and O₂ and N₂ molecules, with no correction. The quench is many orders of magnitude faster than any real melt's, and the glass has no hydrogen or pores, so a deposited film may be denser or lighter. This composition may crystallise, unmix or lose nitrogen when it is really melted.", "check_against_measurements": "None of these values has been checked against measurements.", "atoms_in_the_cell": {"Al": 9, "N": 11, "O": 37, "Si": 14, "Y": 8}, "shows_crystalline_order": false, "formation_energy_ev_per_atom": -2.751, "r2scan_gap_ev": 3.602, "hse06_gap_ev": 4.495, "relaxation": {"converged": true, "steps": 7, "energy_change_ev": -0.106, "largest_force_left_ev_per_angstrom": 0.034}, "structure_from_the_learned_potential": {"cubic_cell_side_angstrom": 10.015, "positions_angstrom": {"Al": [[7.031, 9.769, 3.763], [2.089, 9.472, 7.061], [7.163, 0.756, 8.564], [2.115, 7.029, 2.263], [5.935, 3.63, 4.913], [5.035, 5.932, 3.207], [5.388, 5.939, 6.509], [3.583, 3.425, 6.844], [2.301, 4.308, 2.29]], "N": [[9.785, 6.008, 5.843], [9.094, 2.691, 6.457], [8.361, 6.903, 0.895], [8.012, 5.735, 3.615], [6.083, 0.789, 2.595], [4.905, 6.634, 4.913], [6.946, 4.798, 6.106], [0.475, 1.005, 1.251], [6.774, 2.576, 8.12], [0.62, 2.553, 8.943], [3.835, 0.059, 1.088]], "O": [[9.731, 2.294, 3.645], [1.315, 0.173, 3.748], [5.583, 2.238, 0.52], [2.315, 2.328, 2.719], [8.691, 0.67, 9.46], [1.096, 0.852, 6.743], [4.059, 2.732, 8.475], [1.371, 5.628, 1.223], [2.983, 3.754, 0.724], [7.302, 2.628, 4.422], [8.71, 3.133, 0.78], [4.078, 7.479, 9.83], [1.874, 3.321, 6.709], [4.117, 5.065, 7.32], [0.77, 7.123, 3.493], [7.819, 7.56, 5.741], [6.25, 9.813, 9.835], [4.547, 2.814, 5.534], [3.285, 8.986, 5.804], [8.424, 4.783, 8.264], [6.054, 6.889, 2.088], [5.591, 4.754, 9.611], [9.334, 7.395, 8.563], [8.093, 8.495, 3.067], [8.438, 0.409, 4.751], [1.294, 5.905, 8.297], [1.828, 8.22, 0.909], [2.316, 6.521, 5.407], [0.86, 8.244, 6.748], [3.227, 8.161, 3.399], [3.436, 5.765, 2.474], [5.934, 9.258, 5.057], [7.235, 9.645, 7.289], [1.365, 4.578, 3.8], [5.872, 7.419, 7.403], [5.545, 4.226, 3.287], [2.61, 9.544, 8.76]], "Si": [[7.84, 3.673, 7.282], [7.717, 6.942, 2.477], [0.674, 2.37, 7.236], [1.019, 5.885, 4.628], [5.529, 3.182, 9.125], [3.178, 8.81, 0.125], [6.608, 8.514, 6.364], [8.736, 2.02, 4.923], [0.287, 6.812, 7.377], [5.468, 0.57, 1.034], [3.492, 7.557, 4.933], [9.597, 1.907, 0.099], [0.897, 1.47, 2.835], [8.116, 5.951, 5.262]], "Y": [[6.322, 6.946, 9.751], [9.643, 5.221, 9.929], [3.657, 0.338, 3.624], [3.142, 5.426, 9.395], [9.894, 8.758, 4.746], [2.56, 1.819, 0.076], [9.613, 8.721, 0.322], [7.018, 3.022, 2.225]]}}, "structure_relaxed_by_dft": {"cubic_cell_side_angstrom": 10.015, "positions_angstrom": {"Al": [[7.029, 9.788, 3.771], [2.079, 9.461, 7.078], [7.166, 0.76, 8.542], [2.101, 6.993, 2.262], [5.952, 3.639, 4.905], [5.053, 5.944, 3.202], [5.396, 5.947, 6.501], [3.576, 3.484, 6.832], [2.333, 4.3, 2.314]], "N": [[9.788, 6.002, 5.85], [9.1, 2.698, 6.461], [8.362, 6.946, 0.901], [8.021, 5.768, 3.606], [6.087, 0.767, 2.567], [4.902, 6.627, 4.905], [6.956, 4.798, 6.094], [0.458, 1.04, 1.244], [6.77, 2.577, 8.129], [0.624, 2.583, 8.953], [3.839, 0.031, 1.099]], "O": [[9.754, 2.298, 3.661], [1.287, 0.125, 3.714], [5.561, 2.214, 0.5], [2.325, 2.268, 2.719], [8.686, 0.692, 9.447], [1.16, 0.89, 6.769], [4.026, 2.781, 8.481], [1.378, 5.583, 1.241], [3.036, 3.746, 0.768], [7.312, 2.628, 4.403], [8.69, 3.145, 0.78], [4.075, 7.462, 9.844], [1.865, 3.376, 6.701], [4.124, 5.108, 7.335], [0.775, 7.074, 3.5], [7.828, 7.566, 5.716], [6.235, 9.806, 9.797], [4.57, 2.866, 5.562], [3.265, 8.96, 5.817], [8.425, 4.77, 8.278], [6.069, 6.907, 2.077], [5.596, 4.745, 9.625], [9.282, 7.396, 8.533], [8.082, 8.515, 3.07], [8.445, 0.414, 4.753], [1.281, 5.94, 8.318], [1.813, 8.207, 0.927], [2.318, 6.491, 5.413], [0.833, 8.254, 6.749], [3.217, 8.146, 3.407], [3.447, 5.771, 2.491], [5.939, 9.262, 5.057], [7.261, 9.653, 7.266], [1.396, 4.539, 3.82], [5.897, 7.424, 7.396], [5.571, 4.239, 3.282], [2.573, 9.515, 8.789]], "Si": [[7.833, 3.678, 7.287], [7.72, 6.967, 2.479], [0.692, 2.404, 7.246], [1.029, 5.843, 4.641], [5.511, 3.18, 9.121], [3.164, 8.786, 0.139], [6.626, 8.515, 6.357], [8.74, 2.027, 4.92], [0.279, 6.82, 7.378], [5.467, 0.558, 1.007], [3.481, 7.539, 4.943], [9.579, 1.932, 0.088], [0.886, 1.451, 2.836], [8.123, 5.947, 5.251]], "Y": [[6.341, 6.949, 9.738], [9.634, 5.232, 9.951], [3.624, 0.293, 3.578], [3.135, 5.406, 9.409], [9.861, 8.7, 4.722], [2.542, 1.832, 0.128], [9.63, 8.739, 0.262], [7.002, 3.001, 2.202]]}}, "run_times": ["a learned potential's quench at 7 K/ps in LAMMPS, 4 melts to a run, 4 runs (397 to 402 atoms): 3,436 to 3,475 s each on 4 vCPUs (AMD EPYC).", "a learned potential's quench of 6 small cells in LAMMPS (79 atoms): 518 s on 4 vCPUs (AMD EPYC).", "r²SCAN relaxation, 6 runs (79 to 81 atoms): 28 to 93 s each on 16 vCPUs (AMD EPYC, Intel Xeon).", "r²SCAN single point, 6 runs (79 to 81 atoms): 10 to 12 s each on 16 vCPUs (AMD EPYC, Intel Xeon).", "HSE06 single point, 6 runs (79 to 81 atoms): 19 to 25 s each on 16 vCPUs (AMD EPYC, Intel Xeon)."]}